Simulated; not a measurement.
{"series": "Adsorption of AcOH on monoclinic ZrO₂(-111)", "what_changes": "how the surface is ended", "about": "These values are gathered from the members' own records, and the series may have further members that aren't given here. A pair of members is compared in the methods that have both. The methods disagree on it if two put it in opposite orders, each by more than any stated margin, and it's otherwise too close to tell if one is within that margin. Signs are counted likewise. A percentage is null where the mean size is within the margin. Agreement between methods doesn't show that they're right.", "quantities": [{"quantity": "adsorption energy, in eV", "methods_and_checks": ["Plane-wave PAW DFT, with one adsorbate in a periodic slab's cell. A learned potential proposed the poses, r²SCAN+rVV10 relaxed the best, and the other functionals took its lowest structure, which they relaxed again on metals and left as it was elsewhere, so another form may be lower in them. Each value is for the lowest structure found in which the adsorbate stays whole, counted from the clean slab and the free adsorbate, and is negative for binding. A member that reacted in every start, or in effect in its lowest structure, is missing. Reactions weren't searched for and no barrier was calculated, so a member with no remark on a lower product may be only metastable too. Members can also differ in their cell, as each one's coverage shows, and unlike surfaces in their slab's thickness and in how fully they're ended."], "members": [{"member": "bare monoclinic ZrO₂(-111)", "note": "0.8 per nm²; O bonded to the surface's Zr at 2.09 Å; the search also met a lower product of a reaction, at -2.80 eV in r²SCAN+rVV10", "r²SCAN+rVV10": -1.61, "rev-vdW-DF2": -1.3, "RPBE-D3": -0.91, "HSE06-D3": -1.69, "ωB97M-V": -1.69}, {"member": "fluorinated monoclinic ZrO₂(-111), with 18.0 F per nm²", "note": "0.8 per nm²; O bonded to the surface's Zr at 2.20 Å, hydrogen-bonded, with 1 Zr–F bond of the slab opened; counted from a metastable form of the clean slab; its class is unchecked against measurements", "r²SCAN+rVV10": -1.44, "rev-vdW-DF2": -1.23, "RPBE-D3": -0.92, "HSE06-D3": -1.46, "ωB97M-V": -1.46}, {"member": "hydroxylated monoclinic ZrO₂(-111), with 4.5 bridging OH per nm²", "note": "0.8 per nm²; O bonded to the surface's Zr at 2.22 Å, hydrogen-bonded, with 1 Zr–O bond of the slab opened; the search also met a lower product of a reaction, at -1.77 eV in r²SCAN+rVV10; its class is unchecked against measurements", "r²SCAN+rVV10": -1.54, "rev-vdW-DF2": -1.37, "RPBE-D3": -1.24, "HSE06-D3": -1.57, "ωB97M-V": -1.49}, {"member": "hydroxylated monoclinic ZrO₂(-111), with 2.3 terminal OH, 2.3 bridging OH and 2.3 H₂O per nm²", "note": "0.8 per nm²; O bonded to the surface's Zr at 2.30 Å, hydrogen-bonded; the search also met a lower product of a reaction, at -1.79 eV in r²SCAN+rVV10; its class is unchecked against measurements", "r²SCAN+rVV10": -1.46, "rev-vdW-DF2": -1.26, "RPBE-D3": -1.11, "HSE06-D3": -1.42, "ωB97M-V": -1.42}], "agreement": {"margin": 0.05, "all methods": {"on_each_member's_sign": {"agree": 4, "disagree": 0}, "on_each_pair's_order": {"agree": 1, "disagree": 2, "too_close_to_tell": 3}}, "rev-vdW-DF2 against r²SCAN+rVV10": {"on_each_member's_sign": {"agree": 4, "disagree": 0}, "on_each_pair's_order": {"agree": 3, "disagree": 1, "too_close_to_tell": 2}, "mean_difference": 0.222, "mean_absolute_difference_as_percent_of_the_mean_size": 14.7, "mean_absolute_difference_in_changes_between_members_as_percent_of_their_mean_size": 72.9}, "RPBE-D3 against r²SCAN+rVV10": {"on_each_member's_sign": {"agree": 4, "disagree": 0}, "on_each_pair's_order": {"agree": 2, "disagree": 2, "too_close_to_tell": 2}, "mean_difference": 0.467, "mean_absolute_difference_as_percent_of_the_mean_size": 30.9, "mean_absolute_difference_in_changes_between_members_as_percent_of_their_mean_size": 232.2}, "HSE06-D3 against r²SCAN+rVV10": {"on_each_member's_sign": {"agree": 4, "disagree": 0}, "on_each_pair's_order": {"agree": 5, "disagree": 0, "too_close_to_tell": 1}, "mean_difference": -0.0225, "mean_absolute_difference_as_percent_of_the_mean_size": 2.8, "mean_absolute_difference_in_changes_between_members_as_percent_of_their_mean_size": 62.7}, "ωB97M-V against r²SCAN+rVV10": {"on_each_member's_sign": {"agree": 4, "disagree": 0}, "on_each_pair's_order": {"agree": 4, "disagree": 0, "too_close_to_tell": 2}, "mean_difference": -0.0025, "mean_absolute_difference_as_percent_of_the_mean_size": 3.1, "mean_absolute_difference_in_changes_between_members_as_percent_of_their_mean_size": 76.3}}}]}